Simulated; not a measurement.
{"film": "amorphous InGaZnO₄", "defect": "one added O", "series": "Added O atoms in amorphous InGaZnO₄, from site to site", "method": "Plane-wave PAW DFT in our DFT code, at the one k-point (¼, ¼, ¼) and at the film's own fixed lattice. r²SCAN found the structures, with the middle of a smooth cutoff at 330 eV in the searches and then at 540 eV. HSE06, DD-PBE0 and HISS are single points at those structures, at 510 eV. DD-PBE0 has 1/ε∞ = 0.276 of exact exchange, by the film's calculated ε∞, and HISS is a double range-separated hybrid. An even number of electrons was relaxed without spin, and then tested for a lower magnetic state in r²SCAN, but in the hybrids only at a peroxide's saddles with a narrow gap. \"HSE06, relaxed\" is no single point, but has each structure converged again in HSE06. At each charge DFT relaxed starting structures about the site. Where a first round of those gave a form of the wanted sort, with an even number of electrons, a learned potential proposed more. The lowest form of that sort was taken, which needn't be the lowest in the cell. Where hops were searched, it then settled, step by step, into any lower minimum that it reaches with its charge kept, either over less than 0.2 eV or, if that minimum is no hop away, by a way no higher than its lowest hop. The film wasn't annealed about it. At −2 the added O is an oxide ion like the rest, and is taken to be the one that is left over when all O are matched to the perfect film's sites by the least movement. At 0 two O are bonded, as a peroxide. The first starts lay within about 3.5 Å of the chosen O, and were followed wherever they relaxed to. The charge −1, which has one hole within 4.2 Å of the added O, was searched from their forms. A single hole counts as trapped if two atoms have at least 0.45 of its spin in r²SCAN, by Hirshfeld's moments. r²SCAN tends to spread a hole, and to distort the film too little about it. It may find none where a hybrid would, and the hybrids' single points may bind one too weakly. That, or a missed form, would make the correlation energy U too low. So a hole was also relaxed in HSE06 directly, with the metals pushed back from one O near the defect, and the spin set there. It began from r²SCAN's lowest minimum, or from the form with no hole, and r²SCAN's starts may include its result. In \"HSE06, relaxed\", levels and comparisons between sites take the lower of the two forms, unless that hole went over 4.2 Å away. Where it's over 0.1 eV the lower, those comparisons leave out the other methods' values that involve this charge, as a film's means always do. They leave out those values in every method where HSE06's hole didn't stay at the defect, and r²SCAN's lies over 0.2 eV above one that spread or went elsewhere. A hop moves the defect by over 1.5 Å, or changes which anions are bonded to each other. It keeps its charge all the way, and in r²SCAN has a barrier back of at least 0.15 eV. Ways on which the charge leaves for a band weren't aimed at, and don't count. An oxide ion often moves by pushing on the next, so any O within 3 Å of it may make that move. But where the spare's own place moves no more than 1.5 Å, it's called a rearrangement, and isn't ranked among the ion's hops. A peroxide's paths were searched without spin, so a lower one on which its two holes part would be missed. A hop's barrier is r²SCAN's highest saddle over the start, with no zero-point energy or correction for images. Where it has several, those within 0.1 eV of that one were tested too, and some lower ones, as where its prefactor is large. So was every saddle at which a peroxide's bond is over 1.6 Å long, or shared with a third O, as the hybrids raise those. Its rate adds the waiting time over any of them that lengthens the wait by a quarter or more in some method. An untested one may still be the slowest. A rate is along that one way, and counts no time in any minimum but the start. A hop's end may fall further. A single hop may be undone, so these aren't the activation energies of diffusion. Climbing-image nudged elastic bands (NEBs) ran towards the likeliest neighbouring minima. A saddle was sought at each hump, and any that converged was relaxed down both sides, until saddles, or NEBs with no hump, joined the two ends, or a few rounds had run. The lowest hops found are given, with each sort of end in turn. Rates are from harmonic transition-state theory with quantum modes and no thermal expansion, times Skodje and Truhlar's tunnelling factor for a parabolic barrier. A prefactor is one saddle's rate divided by exp(−barrier/kT), so it includes the zero-point energy, which the barrier leaves out. Every method's rate has r²SCAN's prefactor, in which any other mode within 15 cm⁻¹ of zero counts as 15. The modes are the whole cell's, at the lower cutoff. Structures and charges are r²SCAN's. A way that was still unjoined after a few rounds of NEBs was dropped, unless those put it under every joined hop, in which case more were run. In, Ga and Zn count as bonded to O, F or N within 2.65, 2.35 and 2.5 Å, and to Cl within 0.35 more. Two anions are bonded within 2.1 Å, or 2.3 with Cl. A metal's count of O leaves out an added O₂. Its bond to O is broken or made if it passes that length by 0.15 Å on both sides.", "film's_making": "The film is modelled by 8 cubic, periodic and stoichiometric cells of 168 atoms, with no surface and no hydrogen of their own. A learned potential cooled each from a melt, at 10 K/ps from 1,900 to 700 K, at no pressure. r²SCAN relaxed the cells to zero pressure, though a cube keeps a shear stress of about 1 GPa, and aged them: it put a vacancy (neutral, and +2) or a proton at each O, or a hydride beside each metal atom, relaxed, undid that and relaxed again, and kept any form that was over 0.04 eV lower with no O–O or metal–metal bond. A wider search can still find lower ones. A sputtered or ALD film isn't made so, and its structure may differ.", "known_errors": "At 14 sites of seven such defects in two compositions, r²SCAN's search was repeated with about twice the starts and paths. Two, of F and Cl in an O's place, found lower starts and hadn't ended. Of the others' 14 lowest barriers, eight stayed within 0.05 eV, and six fell, by 3 to 23%, so a lower hop is often missed. Converged again in cells four times as large, in r²SCAN at the lower cutoff, 13 barriers moved by 0.06 eV (root mean square; 4% of their mean), and one of them by about 20%. Another, which moves 26 atoms, didn't converge there. At the same structures, 94 r²SCAN barriers, none of them O₂'s, differed in VASP by 0.05 eV (root mean square; 4% of their mean), and the oxide ion's by 9%. Against the RPA at the same structures, 131 barriers of F, Cl, N₂ and the oxide ion differed by 8% in r²SCAN, 4% in HSE06, 5% in DD-PBE0 and 14% in HISS (root mean squares, over their mean of 1.3 eV). But 31 of a peroxide were on average 5% under the RPA's in r²SCAN, and 28% over it in HSE06, 33% in DD-PBE0 and 55% in HISS. These defects' prefactors weren't tested, and nor was the harmonic approximation.", "lab_check": "We know of no measured barrier or rate that is surely this defect's, so these values are unchecked.", "cell": {"atoms": "In24 Ga24 Zn24 O96", "side_Å": 12.93, "film's_density_g/cm³": 5.84}, "site": "cell 2, site 148, an O that was chosen at random, apart from its cell's others", "charges": [{"charge": "−2", "start": {"it_is": "an oxide ion", "its_anions": [{"atom": "O", "its_metals_(and_how_many_O_each_has)": "Ga at 1.86 Å (4 O), Ga at 1.95 Å (5 O), Zn at 2.00 Å (4 O)", "Bader_charge_e": -1.32}]}, "other_charges'_lowest_forms,_with_electrons_at_the_conduction_edge": {"0": {"away_Å": 7.6, "over_this_start,_with_that_move_but_no_barrier_eV": {"r²SCAN": 1.66, "HSE06": 1.99, "DD-PBE0": 2.78, "HISS": 2.76, "HSE06, relaxed": 2.04}}, "−1": {"away_Å": 7.7, "over_this_start,_with_that_move_but_no_barrier_eV": {"r²SCAN": 1.12, "HSE06": 1.46, "DD-PBE0": 1.86, "HISS": 1.93, "HSE06, relaxed": 1.49}}}, "search": "43 relaxations at neighbouring places, 33 NEBs and 35 saddles, some of which may be the same", "hops": [{"hop": "the spare oxide ion moves on", "the_spare's_place_moves,_whichever_O_takes_it,_by_Å": 3.54, "saddles_on_the_way": 2, "film's_change": {"furthest_move": "O by 1.76 Å", "move_over_0.5_Å": "2 O and 1 Zn", "bonds_broken": "1 In–O, 2 Ga–O and 1 Zn–O", "bonds_made": "1 Ga–O and 1 Zn–O"}, "saddle": {"its_unstable_mode_moves_most": "O", "moving_O's_metals": "Ga at 1.87 Å (4 O), Zn at 1.96 Å (4 O), Zn at 2.09 Å (4 O)", "atoms_within_3.5_Å_of_the_moving_O_xyz": "O 0.00 0.00 0.00; Ga -0.31 1.67 0.76; Zn 1.62 -0.31 -1.07; Zn -1.78 -1.09 0.19; Ga 1.26 -0.27 2.15; O -0.23 0.86 2.45; O -0.82 -2.58 -0.62; O -2.12 2.18 0.46; O 3.05 0.49 -0.05; O 1.16 2.77 1.06; O 2.02 -1.89 1.60; O 1.82 0.95 -2.54; O -0.10 3.07 -1.28; O -2.54 -1.28 1.98; O 1.45 -1.73 -2.65", "imaginary_wavenumber_cm⁻¹": 96}, "end": {"it_is": "an oxide ion", "its_anions": [{"atom": "O", "its_metals_(and_how_many_O_each_has)": "Ga at 1.84 Å (4 O), Zn at 1.93 Å (4 O), Zn at 2.03 Å (4 O)", "Bader_charge_e": -1.27}]}, "end_over_the_start_eV": {"r²SCAN": 0.49, "HSE06": 0.46, "DD-PBE0": 0.45, "HISS": 0.38, "HSE06, relaxed": 0.46}, "barrier_eV": {"r²SCAN": 0.67, "HSE06": 0.65, "DD-PBE0": 0.64, "HISS": 0.55, "HSE06, relaxed": 0.65}, "barrier's_range_across_methods": {"eV": 0.12, "percent_of_their_mean": 19}, "zero-point_change_eV": 0.02, "rates": {"100 °C": {"prefactor_THz": 1.7, "log10_of_the_rate_per_second": {"r²SCAN": 3.1, "HSE06": 3.4, "DD-PBE0": 3.6, "HISS": 4.8, "HSE06, relaxed": 3.5}, "range_in_decades": 1.6}, "250 °C": {"prefactor_THz": 2.1, "log10_of_the_rate_per_second": {"r²SCAN": 5.8, "HSE06": 6.1, "DD-PBE0": 6.2, "HISS": 7.0, "HSE06, relaxed": 6.1}, "range_in_decades": 1.2}, "400 °C": {"prefactor_THz": 2.3, "log10_of_the_rate_per_second": {"r²SCAN": 7.3, "HSE06": 7.5, "DD-PBE0": 7.6, "HISS": 8.2, "HSE06, relaxed": 7.5}, "range_in_decades": 0.9}}}, {"hop": "the spare oxide ion moves on", "the_spare's_place_moves,_whichever_O_takes_it,_by_Å": 5.85, "saddles_on_the_way": 3, "film's_change": {"furthest_move": "O by 1.68 Å", "move_over_0.5_Å": "7 O, 2 Zn and 2 Ga", "bonds_broken": "1 In–O, 4 Ga–O and 3 Zn–O", "bonds_made": "2 In–O, 3 Ga–O and 3 Zn–O"}, "saddle": {"its_unstable_mode_moves_most": "O", "moving_O's_metals": "Zn at 1.81 Å (4 O), In at 1.99 Å (5 O)", "atoms_within_3.5_Å_of_the_moving_O_xyz": "O 0.00 0.00 0.00; Zn -1.07 1.43 0.32; In 1.35 -0.98 -1.09; Zn -1.66 -1.34 -1.47; O -1.39 0.07 2.33; O 0.95 -2.21 1.28; In 0.46 -0.80 2.68; O 2.82 0.27 -0.34; O 0.32 2.80 0.60; In 2.12 1.73 0.94; O -2.91 -0.62 -0.25; O -0.12 -2.68 -1.34; O -1.62 0.07 -2.86; O 1.32 -0.07 -3.05; Ga -2.73 -1.03 1.59; Ga -0.26 -3.46 0.39; O 2.04 0.60 2.78", "imaginary_wavenumber_cm⁻¹": 168}, "end": {"it_is": "an oxide ion", "its_anions": [{"atom": "O", "its_metals_(and_how_many_O_each_has)": "Zn at 1.89 Å (5 O), In at 2.07 Å (6 O), In at 2.20 Å (6 O), In at 2.33 Å (6 O)", "Bader_charge_e": -1.28}]}, "end_over_the_start_eV": {"r²SCAN": 0.47, "HSE06": 0.4, "DD-PBE0": 0.35, "HISS": 0.16, "HSE06, relaxed": 0.4}, "barrier_eV": {"r²SCAN": 0.86, "HSE06": 0.79, "DD-PBE0": 0.75, "HISS": 0.57, "HSE06, relaxed": 0.8}, "barrier's_range_across_methods": {"eV": 0.28, "percent_of_their_mean": 37}, "zero-point_change_eV": 0.07, "rates": {"100 °C": {"prefactor_THz": 1.8, "log10_of_the_rate_per_second": {"r²SCAN": 0.7, "HSE06": 1.5, "DD-PBE0": 2.1, "HISS": 4.5, "HSE06, relaxed": 1.4}, "range_in_decades": 3.8}, "250 °C": {"prefactor_THz": 2.9, "log10_of_the_rate_per_second": {"r²SCAN": 4.2, "HSE06": 4.8, "DD-PBE0": 5.2, "HISS": 6.9, "HSE06, relaxed": 4.7}, "range_in_decades": 2.7}, "400 °C": {"prefactor_THz": 3.6, "log10_of_the_rate_per_second": {"r²SCAN": 6.1, "HSE06": 6.6, "DD-PBE0": 6.9, "HISS": 8.3, "HSE06, relaxed": 6.5}, "range_in_decades": 2.1}}}], "barriers_of_the_other_hops_that_were_found,_in_r²SCAN_at_the_lower_cutoff_eV": [0.97, 1.16, 1.9], "notes": ["While its hops were searched, it settled 0.47 eV under the first search's lowest form, in r²SCAN, and they start from there."]}, {"charge": "0", "start": {"it_is": "a peroxide ion", "bonds": ["O–O at 1.539 Å"], "its_anions": [{"atom": "O", "its_metals_(and_how_many_O_each_has)": "Ga at 2.04 Å (6 O), Zn at 2.16 Å (6 O), In at 2.27 Å (6 O)", "Bader_charge_e": -0.75}, {"atom": "O", "its_metals_(and_how_many_O_each_has)": "Ga at 2.06 Å (5 O), Ga at 2.15 Å (6 O), In at 2.42 Å (6 O)", "Bader_charge_e": -0.74}]}, "other_charges'_lowest_forms,_with_electrons_at_the_conduction_edge": {"−1": {"away_Å": 1.0, "over_this_start,_with_that_move_but_no_barrier_eV": {"r²SCAN": -0.54, "HSE06": -0.53, "DD-PBE0": -0.92, "HISS": -0.83, "HSE06, relaxed": -0.55}}, "−2": {"away_Å": 7.6, "over_this_start,_with_that_move_but_no_barrier_eV": {"r²SCAN": -1.66, "HSE06": -1.99, "DD-PBE0": -2.78, "HISS": -2.76, "HSE06, relaxed": -2.04}}}, "search": "36 relaxations at neighbouring places, 10 NEBs and 16 saddles, some of which may be the same", "hops": [{"hop": "the peroxide moves whole", "saddles_on_the_way": 1, "film's_change": {"furthest_move": "O by 1.64 Å", "move_over_0.5_Å": "2 O", "bonds_broken": "2 Ga–O and 2 Zn–O", "bonds_made": "2 Zn–O"}, "saddle": {"its_unstable_mode_moves_most": "O", "bonds": ["O–O at 1.541 Å"], "its_anions": [{"atom": "O", "its_metals_(and_how_many_O_each_has)": "Zn at 2.12 Å (4 O), In at 2.31 Å (6 O)", "Bader_charge_e": -0.7}, {"atom": "O", "its_metals_(and_how_many_O_each_has)": "Ga at 1.93 Å (5 O), In at 2.21 Å (6 O)", "Bader_charge_e": -0.78}], "moving_O's_metals": "Ga at 1.93 Å (5 O), In at 2.21 Å (6 O)", "atoms_within_3.5_Å_of_the_moving_O_xyz": "O 0.00 0.00 0.00; O 0.91 -0.67 1.05; Ga 1.43 0.61 -1.15; In 0.25 1.46 1.63; Zn 0.25 -2.31 -0.98; O 0.69 -0.73 -2.36; Zn -0.76 -1.63 1.95; O 1.97 1.84 0.39; Ga -1.08 -0.27 -2.61; O -1.62 -1.82 -1.65; O -1.11 0.04 2.80; O -0.53 -3.12 0.62; O 1.24 2.10 -2.20; O -1.51 2.50 1.58; O -3.14 -0.88 0.67; O 3.21 -0.04 -1.24; O -1.62 1.44 -2.68", "imaginary_wavenumber_cm⁻¹": 148}, "end": {"it_is": "a peroxide ion", "bonds": ["O–O at 1.512 Å"], "its_anions": [{"atom": "O", "its_metals_(and_how_many_O_each_has)": "Ga at 1.94 Å (5 O), Zn at 2.10 Å (6 O), In at 2.40 Å (6 O)", "Bader_charge_e": -0.79}, {"atom": "O", "its_metals_(and_how_many_O_each_has)": "Zn at 2.21 Å (4 O), In at 2.23 Å (6 O)", "Bader_charge_e": -0.68}]}, "end_over_the_start_eV": {"r²SCAN": 0.48, "HSE06": 0.45, "DD-PBE0": 0.43, "HISS": 0.35, "HSE06, relaxed": 0.46}, "barrier_eV": {"r²SCAN": 0.66, "HSE06": 0.62, "DD-PBE0": 0.61, "HISS": 0.56, "HSE06, relaxed": 0.64}, "barrier's_range_across_methods": {"eV": 0.1, "percent_of_their_mean": 16}, "zero-point_change_eV": 0.01, "rates": {"100 °C": {"prefactor_THz": 1.8, "log10_of_the_rate_per_second": {"r²SCAN": 3.3, "HSE06": 3.8, "DD-PBE0": 4.0, "HISS": 4.7, "HSE06, relaxed": 3.6}, "range_in_decades": 1.4}, "250 °C": {"prefactor_THz": 2.1, "log10_of_the_rate_per_second": {"r²SCAN": 5.9, "HSE06": 6.3, "DD-PBE0": 6.4, "HISS": 6.9, "HSE06, relaxed": 6.2}, "range_in_decades": 1.0}, "400 °C": {"prefactor_THz": 2.2, "log10_of_the_rate_per_second": {"r²SCAN": 7.4, "HSE06": 7.7, "DD-PBE0": 7.7, "HISS": 8.1, "HSE06, relaxed": 7.6}, "range_in_decades": 0.8}}}], "barriers_of_the_other_hops_that_were_found,_in_r²SCAN_at_the_lower_cutoff_eV": [1.08, 1.16, 1.29, 1.81, 1.84, 1.91], "notes": ["In r²SCAN, HSE06, DD-PBE0, HISS and relaxed HSE06, another charge's lowest form lies under the top of every hop that was found, so it may sooner change its charge in a film that has free electrons. Doing so in place may take more."]}], "note_on_the_runs": "A run of rough relaxations has up to four, with the time of all and the steps of the longest.", "run_times": ["rough r²SCAN relaxations of a search, in our DFT code, 21 runs (169 atoms): 276 to 3,086 s each on 4 vCPUs (AMD EPYC, Intel Xeon).", "rough r²SCAN bands, with their saddles and descents, in our DFT code, 43 runs (169 atoms): 189 to 3,918 s each on 4 vCPUs (AMD EPYC, Intel Xeon).", "r²SCAN saddle search and single point, in our DFT code, 3 runs (169 atoms): 287 to 591 s each on 8 vCPUs (AMD EPYC, Intel Xeon).", "single points in HSE06, DD-PBE0, HISS, with the search for lower states, in our DFT code, 6 runs (169 atoms): 40 to 50 s each on one H100.", "HSE06 saddle search and single point, in our DFT code, 3 runs (169 atoms): 28 to 39 s each on one H100.", "r²SCAN relaxation and single point, in our DFT code, 3 runs (169 atoms): 367 to 427 s each on 8 vCPUs (Intel Xeon).", "HSE06 relaxation and single point, in our DFT code, 3 runs (169 atoms): 23 to 29 s each on one H100.", "the whole cell's rough r²SCAN force constants, by finite differences, in our DFT code, 7 runs (169 atoms): 184 to 222 s each on one H100.", "single points in r²SCAN, HSE06, DD-PBE0, HISS, with the search for lower states, in our DFT code, 4 runs (169 atoms): 40 to 65 s each on one H100."]}